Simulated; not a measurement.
{"property": "how strain changes a point defect's energies", "host": "wurtzite ZnO", "formula": "ZnO", "defect": "N on a site of O paired with a vacancy of Zn", "symbol": "N_O–v_Zn", "method": "Plane-wave PAW DFT, in a supercell of 300 sites with one k-point at Γ, Gaussian smearing of 0.01 eV and no symmetry, at 0 K and without vibrations, dispersion or spin–orbit coupling. Each charge starts from its own lowest site, structure and spin, which a search of many sites, rebonded shapes and random moves had found in r²SCAN and HSE06, without strain and with an older build. HSE06 relaxed the atoms to 0.005 eV/Å without strain, and to 0.01 at each strain of the series. DD-r²SCAN and r²SCAN each moved the atoms again, without strain. Each method has its own lattice and elastic constants, and its cutoff's middle is 510 eV in HSE06, 570 eV in DD-r²SCAN and 570 eV in r²SCAN. DD-r²SCAN is a dielectric-dependent global hybrid on r²SCAN, whose 23.1% of exact exchange is the inverse of r²SCAN's optical permittivity. Each relaxed cell was searched for lower electronic states, with an open shell's net spin held. A strained one starts from the unstrained structure and magnetic order, so another form may come lower under strain. Dipoles come from the stress less the perfect supercell's, averaged over the defect's own symmetry. Charged formation energies have Kumagai and Oba's correction, with r²SCAN's static permittivity and its slope in the strain. Their dipoles take the band edge's own slope, in place of the program's estimated offset.", "known_error": "Against measurements, and as a share of their mean size, HSE06 missed the volumes of 12 dopants in Si, Ge, GaAs and diamond by 20% on average, the pressure shifts of 16 levels in Si, Ge, GaAs and InP by 19%, and the traceless dipoles of 6 defects in Si and diamond by 26%, with every clear sign right. Most of those levels' shifts are largely the band's own. No other host was checked, and so no oxide or nitride.", "definitions": "Strain and stress are positive in tension. The conventional cell's a lies along x and its b in the plane of x and y, and tensors are listed as xx, yy, zz, yz, xz and xy. The elastic dipole is minus the formation energy's slope in the strain, with the atoms' chemical potentials fixed. The relaxation volume is that energy's slope in the pressure, where 1 Å³ is 6.24 meV/GPa. It's the crystal's change of volume at a fixed number of sites. An atom's listed neighbours are only its nearest, and may leave out bonds that are over about a tenth longer. So these volumes and the series leave out the new site that a vacancy's atom may take elsewhere, which its formation volume and enthalpy would include. A charged defect's values depend on where its electrons go, and have the Fermi level tied to the valence band's top unless they name the conduction band. Where a strain splits either edge, dipoles and slopes take its mean, while the series takes the highest valence state and the lowest conduction one. Under biaxial strain the crystal is a film on the named plane with a free face, and under uniaxial stress a bar along the named direction with free sides, both by linear elasticity. Slopes are for the printed orientation under each equivalent plane or direction. The series takes at each sign the one that lowers the energy most, as if the defect could turn. Each charge is oriented and turned by itself, so the difference of two charges' printed slopes needn't be a level's. The values hold only for the printed form and its copies under the host's symmetry. Any form on an unlike site or along an unlike bond (basal instead of along c, or the reverse) wasn't strained, though it can lie close in energy and have slopes of the other sign.", "notes": ["By the search it can also take the charge +3, at which it wasn't strained."], "host_crystal": {"space_group": "P6_3mc", "a_b_c_Å": {"HSE06": [3.249, 3.249, 5.221], "DD-r²SCAN": [3.226, 3.226, 5.176], "r²SCAN": [3.236, 3.236, 5.211]}, "volume_per_atom_Å3": {"HSE06": 11.94, "DD-r²SCAN": 11.66, "r²SCAN": 11.81}, "bulk_modulus_GPa": {"HSE06": 145, "DD-r²SCAN": 158, "r²SCAN": 150}, "elastic_constants_in_HSE06_GPa": {"C11": 213, "C12": 121, "C13": 105, "C33": 219, "C44": 43, "C66": 46}, "band_gap_eV": {"HSE06": 2.52, "DD-r²SCAN": 3.41, "r²SCAN": 1.26}, "gap_under_pressure_meV_per_GPa": {"HSE06": 16.1, "DD-r²SCAN": 15.4, "r²SCAN": 10.3}, "dipole_to_add_per_unit_charge_for_the_conduction_band_in_HSE06_eV": [1.6, 1.6, 3.6, 0.0, 0.0, 0.0]}, "states": [{"charge": 1, "net_spin_μB": 2, "structure_in_HSE06": {"point_group_within_0.04_Å": "1", "in_words": "One N has 1 O at 1.22 Å, and lies 0.17 Å from a site of O, which in the perfect crystal has 4 neighbours at a mean 1.98 Å. One O lies between the sites, with 1 N at 1.22 Å. A site of O, which in the perfect crystal has 4 neighbours at a mean 1.98 Å, is empty, with 3 Zn at 2.41 to 2.50 Å from its middle. A site of Zn, which in the perfect crystal has 4 neighbours at a mean 1.98 Å, is empty, with 1 N at 1.90 Å and 2 O at 2.18 to 2.31 Å from its middle. The host's other largest moves are Zn by 0.52 Å, Zn by 0.45 Å, Zn by 0.43 Å and O by 0.33 Å. The largest moments, in μB, are 0.85 on O and 0.79 on N.", "nearest_atoms_Å": ["O 0.27 -0.07 0.02", "N 1.43 -0.33 -0.24", "O -0.05 2.73 -0.28", "O -0.04 0.67 2.74", "Zn -1.63 -2.54 0.59", "Zn -3.64 0.91 0.59", "Zn -1.63 -0.23 -2.70"]}, "Bader_charges_and_volumes_in_HSE06": "N -0.29 e and 11.9 Å³; O -0.43 e and 15.0 Å³; the perfect host's O -1.31 e and 13.4 Å³; the perfect host's Zn +1.31 e and 10.4 Å³", "elastic_dipole_eV": {"HSE06": [12.3, 14.3, 12.2, -0.1, -0.5, -0.9], "DD-r²SCAN": [12.3, 14.3, 11.8, 0.1, -0.5, -0.9], "r²SCAN": [11.3, 13.0, 11.2, 0.1, -0.6, -0.8]}, "relaxation_volume_Å3": {"HSE06": 14.3, "DD-r²SCAN": 12.9, "r²SCAN": 12.6}, "relaxation_volume_with_the_Fermi_level_at_the_conduction_band_Å3": {"HSE06": 16.9, "DD-r²SCAN": 15.4, "r²SCAN": 14.2}, "slopes_of_the_formation_energy": {"meV_per_%_of_biaxial_strain": {"(0 0 1)": {"HSE06": -149, "DD-r²SCAN": -145, "r²SCAN": -130}}, "meV_per_%_of_strain_under_uniaxial_stress": {"[1 0 0]": {"HSE06": -28, "DD-r²SCAN": -25, "r²SCAN": -22}, "[1 1 0]": {"HSE06": -38, "DD-r²SCAN": -36, "r²SCAN": -29}, "[0 1 0]": {"HSE06": -60, "DD-r²SCAN": -58, "r²SCAN": -51}}}}, {"charge": -2, "net_spin_μB": 1, "structure_in_HSE06": {"point_group_within_0.04_Å": "m", "in_words": "One N has 3 Zn at 1.91 Å, and lies 0.27 Å from a site of O, which in the perfect crystal has 4 neighbours at a mean 1.98 Å. A site of Zn, which in the perfect crystal has 4 neighbours at a mean 1.98 Å, is empty, with 2 O at 2.20 Å, 1 N at 2.25 Å and 1 O at 2.36 Å from its middle. The host's other largest moves are O by 0.37 Å. The largest moments, in μB, are 0.80 on N.", "nearest_atoms_Å": ["N 0.00 1.06 -0.36", "Zn 1.64 1.70 0.37", "Zn -1.64 1.70 0.37", "Zn 0.00 0.74 -2.25", "O -1.81 -2.10 -0.35", "O 1.81 -2.10 -0.35", "O 0.00 -1.05 2.71"]}, "Bader_charges_and_volumes_in_HSE06": "N -1.11 e and 16.8 Å³", "elastic_dipole_eV": {"HSE06": [3.8, 1.9, 4.0, 0.6, 0.0, 0.0], "DD-r²SCAN": [3.4, 1.4, 3.1, 0.6, 0.0, 0.0], "r²SCAN": [1.5, -0.4, 1.5, 0.6, 0.0, 0.0]}, "relaxation_volume_Å3": {"HSE06": 3.6, "DD-r²SCAN": 2.7, "r²SCAN": 0.9}, "relaxation_volume_with_the_Fermi_level_at_the_conduction_band_Å3": {"HSE06": -1.6, "DD-r²SCAN": -2.3, "r²SCAN": -2.4}, "slopes_of_the_formation_energy": {"meV_per_%_of_biaxial_strain": {"(0 0 1)": {"HSE06": -19, "DD-r²SCAN": -16, "r²SCAN": 4}}, "meV_per_%_of_strain_under_uniaxial_stress": {"[1 0 0]": {"HSE06": -19, "DD-r²SCAN": -19, "r²SCAN": -13}, "[1 1 0], [0 1 0]": {"HSE06": 1, "DD-r²SCAN": 3, "r²SCAN": 8}}}}], "levels": [{"transition": "(+1/-2)", "above_the_valence_band_eV": {"HSE06": 1.88, "DD-r²SCAN": 2.16, "r²SCAN": 0.81}, "growth_of_its_distance_from_the_valence_band_meV_per_GPa": {"HSE06": -22, "DD-r²SCAN": -21, "r²SCAN": -24}, "growth_of_its_distance_from_the_conduction_band_meV_per_GPa": {"HSE06": 38, "DD-r²SCAN": 37, "r²SCAN": 35}}], "agreement_of_the_methods": "Each of the defect's volumes and slopes has 3 methods. Of the 13 that aren't close to zero, they differ on the sign of 1 (the biaxial slope for the charge -2 on (0 0 1)), and their range is a median 21% of the largest size. They agree on the order of the charges' volumes.", "series_in_HSE06": {"hydrostatic_pressure": {"volume_change_%": [-1.5, 0.0, 1.5], "pressure_GPa": [2.25, 0.0, -2.1], "band_gap_eV": [2.559, 2.524, 2.489], "charge_+1": {"change_in_formation_energy_meV": [184, 0, -202], "the_same_at_the_conduction_band_meV": [219, 0, -237], "mean_distance_from_N_to_its_1_nearest_O_Å": [1.223, 1.224, 1.224], "mean_distance_from_an_empty_site_of_Zn_to_its_neighbours_less_any_that_has_left_its_site_Å": [2.08, 2.131, 2.179]}, "charge_-2": {"change_in_formation_energy_meV": [38, 0, -55], "mean_distance_from_N_to_its_3_nearest_Zn_Å": [1.902, 1.909, 1.916], "mean_distance_from_an_empty_site_of_Zn_to_its_neighbours_Å": [2.208, 2.253, 2.295]}, "(+1/-2)_above_the_valence_band_eV": [1.83, 1.879, 1.928]}, "biaxial_strain_on_(0 0 1)": {"strain_%": [-2.0, -1.0, 0.0, 1.0, 2.0], "stress_GPa": [-4.88, -2.39, 0.0, 2.27, 4.43], "volume_change_per_unit_strain": 1.04, "band_gap_eV": [2.508, 2.519, 2.524, 2.523, 2.516], "rise_of_the_valence_top_beyond_its_mean_slope_meV": [2, 1, 0, 1, 3], "charge_+1": {"change_in_formation_energy_meV": [231, 132, 0, -166, -365], "the_same_at_the_conduction_band_meV": [215, 127, 0, -167, -373], "mean_distance_from_N_to_its_1_nearest_O_Å": [1.223, 1.223, 1.224, 1.224, 1.225], "mean_distance_from_an_empty_site_of_Zn_to_its_neighbours_less_any_that_has_left_its_site_Å": [2.045, 2.086, 2.131, 2.183, 2.237]}, "charge_-2": {"change_in_formation_energy_meV": [-12, 8, 0, -34, -91], "mean_distance_from_N_to_its_3_nearest_Zn_Å": [1.9, 1.904, 1.909, 1.914, 1.92], "mean_distance_from_an_empty_site_of_Zn_to_its_neighbours_Å": [2.177, 2.214, 2.253, 2.291, 2.324]}, "(+1/-2)_above_the_valence_band_eV": [1.798, 1.837, 1.879, 1.922, 1.97]}, "uniaxial_stress_along_[1 0 0]_unless_another_is_named": {"strain_%": [-1.0, 0.0, 1.0], "stress_GPa": [-1.33, 0.0, 1.3], "volume_change_per_unit_strain": 0.29, "band_gap_eV": [2.506, 2.524, 2.507], "rise_of_the_valence_top_beyond_its_mean_slope_meV": [17, 0, 16], "charge_+1": {"direction": ["[1 0 0]", null, "[0 1 0]"], "change_in_formation_energy_meV": [40, 0, -49], "the_same_at_the_conduction_band_meV": [22, 0, -66], "mean_distance_from_N_to_its_1_nearest_O_Å": [1.224, 1.224, 1.224], "mean_distance_from_an_empty_site_of_Zn_to_its_neighbours_less_any_that_has_left_its_site_Å": [2.113, 2.131, 2.142]}, "charge_-2": {"direction": ["[1 1 0]", null, "[1 0 0]"], "change_in_formation_energy_meV": [-38, 0, -55], "mean_distance_from_N_to_its_3_nearest_Zn_Å": [1.908, 1.909, 1.912], "mean_distance_from_an_empty_site_of_Zn_to_its_neighbours_Å": [2.242, 2.253, 2.262]}, "(+1/-2)_above_the_valence_band_eV": [1.852, 1.879, 1.877]}}, "run_times": ["HSE06 relaxation and search for lower states of the perfect supercell, in the DFT code (300 atoms): 42 s on one H200.", "HSE06 relaxation and search for lower states, in the DFT code, 2 runs (299 atoms): 43 to 47 s each on one H200.", "HSE06 relaxations and searches for lower states under strain of the perfect supercell, in the DFT code, 5 runs (300 atoms): 83 to 149 s each on one H200.", "HSE06 relaxations and searches for lower states under strain, in the DFT code, 2 runs (299 atoms): 292 to 322 s each on one H200.", "DD-r²SCAN relaxation and search for lower states of the perfect supercell, in the DFT code (300 atoms): 66 s on one H200.", "DD-r²SCAN relaxation and search for lower states, in the DFT code, 2 runs (299 atoms): 62 to 69 s each on one H200.", "r²SCAN relaxation and search for lower states of the perfect supercell, in the DFT code (300 atoms): 86 s on 32 vCPUs (AMD EPYC).", "r²SCAN relaxation and search for lower states, in the DFT code, 2 runs (299 atoms): 132 to 264 s each on 32 vCPUs (AMD EPYC, Intel Xeon)."]}